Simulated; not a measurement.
{"material": "Pnma LaYO₃(100) on Ia-3d Y₃Al₅O₁₂(110)", "family": "junctions of semiconductors and insulators", "design": {"substrate": "Y3Al5O12", "film": "LaYO3", "fit": 1}, "method": "One abrupt interface between two stoichiometric slabs in vacuum, at 0 K, with the film strained to the substrate. Indices are on the axes of each space group's standard setting. Each crystal was relaxed beforehand in r²SCAN+rVV10 in VASP. The learned potential PET-MAD ranked its faces and endings, and with D3 chose the arrangement, and but for magnetic metals and some other magnets set the film's thinning and inner displacements and each slab's far face, which DFT holds as they are. r²SCAN+rVV10 in our DFT code (PAW, 480 eV, dipole correction) relaxed up to 6 Å on each side of the interface, and the same atoms of each slab alone, for up to three pairs of endings. The values are those of the pair with the highest work of separation less the cost of its two cuts, which is the potential's less what the bare slabs gain in DFT. That pair's bare substrate is then looked up in a table, made once beforehand, of the slabs that this library's calculations relaxed for the same cut of that face. The lowest in the same cell and on the same k-mesh is taken, unless one on another mesh, or in a smaller cell that tiles this one, is clearly lower. Any with more paired anions is passed over. The table's slab is run as it stands, in this cell and on this k-mesh, and here it's 0.26 J/m² lower than the search's own. So the work of separation, the substrate's bare levels and the dipole are that slab's. The bare film is the search's own, and may not be its lowest. The field that carries the joined cell's band edges to the interface is still fitted with the search's own slab. Band edges are those of the unstrained bulk crystals in HSE06, plus any spin–orbit shift, lined up by the atoms' potentials in each slab's middle, and followed to the interface along any field there. The spin–orbit shifts of Y₃Al₅O₁₂ and LaYO₃ are from r²SCAN in VASP.", "check_against_measurements": {"summary": "The valence offsets were compared with published measurements on 103 pairs, whatever face was measured, and the conduction offsets on 40, many of them derived from measured gaps. They were 0.91 and 0.93 eV off (root mean square). Half of the valence offsets were within 0.38 eV, but 19 missed by over 1 eV, and the worst by 3.9 eV. Sorted afterwards, those with a face that is said to be made neutral by a partly filled plane, or with a warning of a field, did no better than predicting no change, and those with a gap of over 6 eV were about 1.2 eV off. The work and the dipole are unchecked. About a fifth of the library was added after this comparison: most of its magnets, ordered alloys and semimetals, every crystal of over 24 atoms, and those with Pr, Nd or a noble gas.", "properties": {"valence offset": {"bar": "missed, with a mean error in a change of 0.92 eV, against a bar of 0.35 and 1.76 for predicting no change", "least_change_taken_as_resolved": "0.95 eV"}, "conduction offset": {"bar": "missed, with a mean error in a change of 0.70 eV, against a bar of 0.35 and 1.42 for predicting no change", "least_change_taken_as_resolved": "0.95 eV"}}}, "warnings": ["Only those faces of Y₃Al₅O₁₂ that have small cells were tried, so it may have one of lower energy.", "Nothing tests how far the two crystals would react in time, or whether this interface could be grown. Other faces, endings or oxygen contents can give very different values."], "caution": "Some of these results are doubtful; see the notes after them.", "substrate": {"formula": "Y3Al5O12", "space_group": "Ia-3d", "lattice_lengths_A": [11.98, 11.98, 11.98], "face": "(110)", "cells_in_the_ending": 1, "outer_planes_before_relaxing": "O, YAl at 0.4 Å, O₃ at 1.0 Å, Y₂Al₂O₄ at 1.6 Å (the cut goes through a plane of O₄, and leaves it partly filled, with O)", "on_the_relaxed_bare_face": "each element's outermost atom lies at a depth of 0.0 Å for O, 0.6 Å for Y and 0.7 Å for Al", "hse06_gap_eV": 6.25, "r2scan_rvv10_gap_without_spin_orbit_coupling_eV": 5.06, "spin_orbit_coupling_included": true, "bare_ionisation_energy_eV": 7.45, "bare_electron_affinity_eV": 1.2}, "film": {"formula": "LaYO3", "space_group": "Pnma", "lattice_lengths_A": [6.075, 8.487, 5.868], "face": "(100)", "cells_in_the_ending": 1, "outer_planes_before_relaxing": "O₂, LaO at 0.8 Å, Y₂ at 1.2 Å, LaO at 1.5 Å", "on_the_relaxed_bare_face": "each element's outermost atom lies at a depth of 0.0 Å for O, 0.7 Å for La and 0.8 Å for Y", "note": "The lattice lengths are the unstrained crystal's, and the bare levels the strained film's.", "hse06_gap_eV": 6.29, "r2scan_rvv10_gap_without_spin_orbit_coupling_eV": 4.99, "spin_orbit_coupling_included": true, "bare_ionisation_energy_eV": 6.51, "bare_electron_affinity_eV": 0.22}, "fit": "2 cells of LaYO₃(100) on 1 of Y₃Al₅O₁₂(110), with [01-1] along [1-1-1], in 101.5 Å² and 320 atoms; the film is strained by +2.1% and −0.2% in the plane and −0.7% along its normal", "values": {"valence_offset_eV": 0.55, "conduction_offset_eV": 0.6, "work_of_separation_J_per_m2": 2.22, "shortest_distance_across_A": 1.75, "interface_dipole_eV": -0.38, "alignment": "staggered (type II), with the lower conduction edge in Y₃Al₅O₁₂ and the higher valence edge in LaYO₃"}, "standard_errors": {}, "definitions": {"valence_offset_eV": "The film's valence edge less the substrate's.", "conduction_offset_eV": "The film's conduction edge less the substrate's.", "work_of_separation_J_per_m2": "The energy to part the interface into two relaxed slabs, with the film still strained.", "shortest_distance_across_A": "The shortest distance between an atom of the substrate and one of the film.", "interface_dipole_eV": "How far joining raises the film's levels against the substrate's, from where a common vacuum level puts them."}, "search": ["the learned potential PET-MAD, with D3's dispersion, relaxed 32 placings, and has a work of separation of 2.57 J/m² for this one, against its own bare slabs", "Y₃Al₅O₁₂ ends, before relaxing and in one cell of its face, in O, YAl at 0.4 Å, O₃ at 1.0 Å, Y₂Al₂O₄ at 1.6 Å (the cut goes through a plane of O₄, and leaves it partly filled, with O)", "LaYO₃ ends, before relaxing and in one cell of its face, in O₂, LaO at 0.8 Å, Y₂ at 1.2 Å, LaO at 1.5 Å"], "other_endings": [], "bonding": "shortest distance across 1.75 Å (O–Al, the film's atom first); contacts within 1.17 times their covalent radii and 0.7 Å of both atoms' shortest: O–Al 3.0 per nm² at 1.75–1.80 Å, Y–O 5.9 per nm² at 2.07–2.60 Å, O–Y 3.0 per nm² at 2.19–2.34 Å, La–O 2.0 per nm² at 2.47–2.55 Å", "structure": {"cell_A": [[10.375, 0.0, 0.0], [-3.458, 9.782, 0.0], [0.0, 0.0, 53.76]], "symbols": "O Y Al O O O Y Y Al Al O O O O O O O O Al Al Al Al O O O O O O O O Y Y Al Al O O O O Y Y Al Al O O O O Y Y Al Al O O O O O O O O Al Al Al Al O O O O O O O O Y Y Al Al O O O O Y Y Al Al O O O O Y Y Al Al O O O O O O O O Al Al Al Al O O O O O O O O Y Y Al Al O O O O Y Y Al Al O O O O Y Y Al Al O O O O O O O O Al Al Al Al O O O O O O O O Y Y Al Al O O O O Y Y Al Al O O O O Y Y Al Al O O O O O O O O Al Al Al Al O O O O O O O O Y Y Al Al O O O Y Al O O O O La Y Y La O O O O O O La Y Y La O O O O O O La Y Y La O O O O O O La Y Y La O O O O O O La Y Y La O O O O O O La Y Y La O O O O O O La Y Y La O O O O O O La Y Y La O O O O O O La Y Y La O O O O O O La Y Y La O O O O O O La Y Y La O O O O O O La Y Y La O O O", "substrate_atoms": 200, "positions_from_the_learned_potential_A": [[2.89, 2.3, 7.4], [6.27, 4.74, 7.75], [4.39, 2.21, 8.16], [6.03, 1.92, 7.49], [2.37, 5.06, 8.17], [-0.4, 4.88, 8.1], [1.13, 3.18, 8.26], [0.95, 6.58, 8.59], [4.17, 7.96, 8.8], [7.53, 1.71, 8.48], [9.15, 1.07, 8.39], [2.61, 8.51, 8.5], [7.46, 6.0, 8.84], [4.8, 3.78, 8.92], [4.73, 6.34, 8.73], [7.62, 3.45, 8.93], [0.26, 8.62, 9.47], [1.24, 1.22, 9.48], [10.16, 0.24, 9.68], [-1.57, 4.86, 9.53], [3.47, 4.93, 9.6], [1.76, 9.61, 9.72], [6.73, 1.01, 9.94], [5.3, 8.72, 9.85], [2.34, 3.56, 10.29], [-0.52, 6.25, 10.35], [-0.54, 3.62, 10.48], [2.37, 6.26, 10.46], [-2.57, 8.49, 10.54], [4.19, 1.4, 9.95], [6.21, 6.73, 10.59], [6.19, 3.14, 10.75], [2.49, 1.82, 10.51], [-0.86, 7.96, 10.62], [4.67, 4.9, 11.16], [7.5, 4.93, 11.19], [2.14, 9.02, 11.41], [9.82, 0.8, 11.4], [0.88, 4.87, 11.7], [7.76, 0.02, 11.83], [2.6, 7.35, 11.81], [9.49, 2.49, 11.76], [4.29, 7.56, 12.21], [7.8, 2.3, 12.23], [-0.49, 8.42, 12.33], [2.28, 1.38, 12.24], [4.28, 0.58, 12.84], [-2.61, 9.16, 12.76], [7.79, 5.51, 12.81], [4.31, 4.3, 12.78], [5.27, 2.79, 12.81], [6.8, 6.98, 12.84], [0.14, 3.12, 13.04], [1.59, 6.66, 13.04], [-0.89, 5.78, 13.18], [2.62, 4.0, 13.18], [5.65, 9.19, 13.7], [6.45, 0.59, 13.7], [6.92, 2.45, 13.87], [1.73, 2.45, 13.87], [5.19, 7.34, 13.87], [-0.0, 7.34, 13.87], [4.72, 5.48, 14.04], [7.38, 4.3, 14.04], [0.89, 8.89, 14.56], [0.84, 0.89, 14.56], [3.32, 1.77, 14.7], [-1.59, 8.01, 14.7], [8.51, 2.06, 14.87], [3.6, 7.72, 14.87], [-0.86, 4.28, 14.93], [2.59, 5.5, 14.93], [2.59, 9.17, 14.93], [9.51, 0.61, 14.93], [0.47, 6.26, 15.39], [1.26, 3.52, 15.39], [6.08, 7.16, 15.56], [6.02, 2.62, 15.56], [2.59, -0.0, 15.99], [6.05, 4.89, 15.99], [7.78, 7.34, 15.99], [4.32, 2.45, 15.99], [8.18, 5.67, 16.42], [3.92, 4.11, 16.42], [9.21, 0.08, 16.58], [2.9, 9.7, 16.58], [4.32, 7.95, 17.05], [7.78, 1.83, 17.05], [0.86, 3.06, 17.05], [0.86, 6.72, 17.05], [2.57, 6.26, 17.1], [-0.84, 3.52, 17.1], [4.02, 1.28, 17.27], [-2.29, 8.51, 17.27], [1.17, 1.36, 17.42], [0.56, 8.42, 17.42], [7.05, 3.83, 17.94], [5.05, 5.95, 17.94], [3.46, 4.89, 18.1], [5.19, -0.0, 18.1], [0.0, 0.0, 18.1], [-1.73, 4.89, 18.1], [-0.14, 5.95, 18.27], [1.87, 3.83, 18.27], [5.75, 8.42, 18.79], [6.35, 1.36, 18.79], [2.9, 8.51, 18.94], [9.21, 1.28, 18.94], [4.35, 3.52, 19.1], [7.75, 6.26, 19.1], [2.59, 1.83, 19.16], [-0.86, 7.95, 19.16], [6.05, 6.72, 19.16], [6.05, 3.06, 19.16], [-2.29, 9.7, 19.63], [4.02, 0.08, 19.63], [-1.26, 4.11, 19.79], [2.99, 5.67, 19.79], [4.32, 9.78, 20.22], [0.86, 4.89, 20.22], [-0.86, 2.45, 20.22], [2.59, 7.34, 20.22], [0.84, 2.62, 20.65], [0.89, 7.16, 20.65], [6.45, 3.52, 20.82], [5.65, 6.26, 20.82], [7.78, 5.5, 21.28], [4.32, 4.28, 21.28], [4.32, 0.61, 21.28], [-2.59, 9.17, 21.28], [-1.59, 7.72, 21.34], [3.32, 2.06, 21.34], [3.6, 8.01, 21.51], [8.51, 1.77, 21.51], [6.02, 0.89, 21.65], [6.08, 8.89, 21.65], [2.2, 4.3, 22.17], [-0.47, 5.48, 22.17], [-0.0, 7.34, 22.34], [5.19, 7.34, 22.34], [1.73, 2.45, 22.34], [6.92, 2.45, 22.34], [1.26, 0.59, 22.51], [0.47, 9.19, 22.51], [7.82, 4.0, 23.03], [4.29, 5.78, 23.03], [6.79, 6.67, 23.17], [5.32, 3.13, 23.15], [1.6, 6.96, 23.38], [0.13, 2.83, 23.37], [2.6, 9.14, 23.38], [9.51, 0.62, 23.4], [-0.85, 4.3, 23.43], [2.59, 5.49, 23.42], [7.37, 1.35, 23.82], [4.71, 8.39, 23.88], [2.61, 2.26, 24.0], [-0.88, 7.56, 24.03], [6.06, 4.89, 24.44], [2.55, 0.01, 24.41], [4.29, 2.48, 24.41], [-2.57, 7.33, 24.45], [4.65, 0.8, 24.83], [-2.98, 8.97, 24.94], [2.3, 4.92, 25.05], [-0.53, 4.91, 25.05], [0.92, 3.1, 25.6], [0.9, 6.69, 25.63], [4.3, 7.87, 25.52], [7.78, 1.84, 25.45], [9.46, 1.31, 25.56], [2.61, 8.44, 25.62], [7.53, 6.17, 25.75], [4.65, 3.58, 25.72], [4.66, 6.19, 25.88], [7.46, 3.52, 25.81], [0.19, 8.75, 26.58], [1.68, 0.98, 26.42], [-3.4, 9.78, 26.62], [-1.66, 4.95, 26.62], [3.43, 4.84, 26.68], [5.11, 0.09, 26.42], [6.7, 1.0, 26.58], [5.35, 8.62, 26.74], [2.44, 3.39, 27.27], [-0.56, 6.38, 27.48], [-0.53, 3.65, 27.22], [2.31, 6.17, 27.31], [-2.65, 8.43, 27.86], [4.44, 1.26, 27.8], [6.11, 6.58, 27.61], [6.06, 3.14, 27.5], [2.68, 1.73, 27.7], [-0.94, 8.08, 27.8], [4.68, 4.7, 28.14], [7.52, 4.94, 28.06], [9.93, 0.9, 28.15], [4.34, 9.77, 28.29], [9.38, 2.56, 28.42], [7.64, 2.14, 28.72], [7.44, 1.56, 46.36], [4.21, 3.84, 46.36], [4.15, 0.35, 45.92], [2.77, 5.72, 45.69], [3.0, 2.21, 45.52], [2.84, 9.66, 45.53], [6.33, 3.42, 45.45], [4.91, 8.76, 45.31], [2.34, 7.72, 44.38], [4.79, 5.98, 44.38], [6.46, 0.88, 43.65], [3.88, 2.7, 43.64], [-0.2, 8.87, 42.99], [4.46, 8.11, 42.9], [-2.35, 9.47, 42.59], [1.08, 7.03, 42.59], [4.58, 0.95, 42.25], [9.29, 0.29, 42.33], [2.62, 8.15, 41.39], [5.08, 6.39, 41.38], [6.81, 1.5, 40.73], [4.35, 3.27, 40.72], [4.08, 0.24, 39.91], [2.86, 5.85, 39.83], [2.8, 2.1, 39.55], [2.8, 9.44, 39.55], [6.21, 3.25, 39.27], [4.99, 8.86, 39.19], [2.25, 7.6, 38.37], [4.72, 5.84, 38.38], [6.45, 0.94, 37.71], [3.98, 2.71, 37.71], [-0.2, 8.86, 36.9], [4.47, 8.14, 36.82], [-2.38, 9.44, 36.54], [1.07, 7.0, 36.54], [4.59, 0.96, 36.25], [9.27, 0.25, 36.18], [2.62, 8.15, 35.36], [5.08, 6.39, 35.35], [6.81, 1.5, 34.7], [4.35, 3.27, 34.69], [4.0, 0.22, 33.81], [2.77, 5.87, 33.78], [2.82, 2.06, 33.47], [2.73, 9.5, 33.58], [6.24, 3.39, 33.36], [4.94, 8.85, 33.23], [2.07, 7.69, 32.45], [4.71, 5.85, 32.41], [6.22, 0.88, 31.64], [3.83, 2.77, 31.4], [-0.36, 8.33, 29.49], [4.12, 7.95, 31.1], [-2.81, 9.54, 30.12], [1.44, 6.78, 29.09], [4.36, 0.56, 30.24], [8.82, 0.01, 30.37], [2.64, 8.69, 29.26], [5.68, 6.74, 29.76], [0.52, 6.45, 46.36], [-2.71, 8.73, 46.36], [7.61, 5.24, 45.92], [9.68, 0.83, 45.69], [6.46, 7.1, 45.52], [-0.62, 4.77, 45.53], [-0.59, 8.31, 45.45], [1.46, 3.87, 45.31], [9.25, 2.82, 44.38], [1.33, 1.09, 44.38], [-0.46, 5.77, 43.65], [7.34, 7.59, 43.64], [6.72, 3.98, 42.99], [1.0, 3.22, 42.9], [4.56, 4.58, 42.59], [8.0, 2.14, 42.59], [8.04, 5.84, 42.25], [2.38, 5.18, 42.33], [-0.84, 3.26, 41.39], [1.62, 1.5, 41.38], [-0.11, 6.39, 40.73], [-2.57, 8.16, 40.72], [7.53, 5.13, 39.91], [9.78, 0.96, 39.83], [6.26, 7.0, 39.55], [-0.66, 4.55, 39.55], [-0.71, 8.14, 39.27], [1.53, 3.96, 39.19], [9.16, 2.71, 38.37], [1.26, 0.95, 38.38], [-0.47, 5.83, 37.71], [7.44, 7.6, 37.71], [6.72, 3.97, 36.9], [1.02, 3.25, 36.82], [4.53, 4.55, 36.54], [7.99, 2.11, 36.54], [8.05, 5.85, 36.25], [2.35, 5.14, 36.18], [-0.84, 3.26, 35.36], [1.62, 1.5, 35.35], [-0.11, 6.39, 34.7], [-2.57, 8.16, 34.69], [7.57, 5.23, 33.89], [9.84, 0.89, 33.84], [6.3, 7.06, 33.51], [-0.63, 4.5, 33.52], [-0.65, 7.94, 33.06], [1.53, 3.9, 33.14], [8.77, 2.63, 32.79], [1.27, 0.99, 32.07], [-0.47, 5.83, 31.74], [-2.7, 7.76, 31.64], [6.71, 3.98, 31.0], [1.51, 3.36, 30.74], [4.67, 4.74, 30.4], [7.94, 2.05, 30.92], [8.15, 5.74, 30.31], [2.56, 5.45, 30.35], [-0.67, 3.21, 30.01], [2.16, 1.36, 29.36]], "relaxed_positions_A": [[2.89, 2.3, 7.4], [6.27, 4.74, 7.75], [4.39, 2.21, 8.16], [6.03, 1.92, 7.49], [2.37, 5.06, 8.17], [-0.4, 4.88, 8.1], [1.13, 3.18, 8.26], [0.95, 6.58, 8.59], [4.17, 7.96, 8.8], [7.53, 1.71, 8.48], [9.15, 1.07, 8.39], [2.61, 8.51, 8.5], [7.46, 6.0, 8.84], [4.8, 3.78, 8.92], [4.73, 6.34, 8.73], [7.62, 3.45, 8.93], [0.26, 8.62, 9.47], [1.24, 1.22, 9.48], [10.16, 0.24, 9.68], [-1.57, 4.86, 9.53], [3.47, 4.93, 9.6], [1.76, 9.61, 9.72], [6.73, 1.01, 9.94], [5.3, 8.72, 9.85], [2.34, 3.56, 10.29], [-0.52, 6.25, 10.35], [-0.54, 3.62, 10.48], [2.37, 6.26, 10.46], [-2.57, 8.49, 10.54], [4.19, 1.4, 9.95], [6.21, 6.73, 10.59], [6.19, 3.14, 10.75], [2.49, 1.82, 10.51], [-0.86, 7.96, 10.62], [4.67, 4.9, 11.16], [7.5, 4.93, 11.19], [2.14, 9.02, 11.41], [9.82, 0.8, 11.4], [0.88, 4.87, 11.7], [7.76, 0.02, 11.83], [2.6, 7.35, 11.81], [9.49, 2.49, 11.76], [4.29, 7.56, 12.21], [7.8, 2.3, 12.23], [-0.49, 8.42, 12.33], [2.28, 1.38, 12.24], [4.28, 0.58, 12.84], [-2.61, 9.16, 12.76], [7.79, 5.51, 12.81], [4.31, 4.3, 12.78], [5.27, 2.79, 12.81], [6.8, 6.98, 12.84], [0.14, 3.12, 13.04], [1.59, 6.66, 13.04], [-0.89, 5.78, 13.18], [2.62, 4.0, 13.18], [5.65, 9.19, 13.7], [6.45, 0.59, 13.7], [6.92, 2.45, 13.87], [1.73, 2.45, 13.87], [5.19, 7.34, 13.87], [0.0, 7.34, 13.87], [4.72, 5.48, 14.04], [7.38, 4.3, 14.04], [0.89, 8.89, 14.56], [0.84, 0.89, 14.56], [3.32, 1.77, 14.7], [-1.59, 8.01, 14.7], [8.51, 2.06, 14.87], [3.6, 7.72, 14.87], [-0.86, 4.28, 14.93], [2.59, 5.5, 14.93], [2.59, 9.17, 14.93], [9.51, 0.61, 14.93], [0.47, 6.26, 15.39], [1.26, 3.52, 15.39], [6.08, 7.16, 15.56], [6.02, 2.62, 15.56], [2.59, 0.0, 15.99], [6.05, 4.89, 15.99], [7.78, 7.34, 15.99], [4.32, 2.45, 15.99], [8.18, 5.67, 16.42], [3.92, 4.11, 16.42], [9.21, 0.08, 16.58], [2.9, 9.7, 16.58], [4.32, 7.95, 17.05], [7.78, 1.83, 17.05], [0.86, 3.06, 17.05], [0.86, 6.72, 17.05], [2.57, 6.26, 17.1], [-0.84, 3.52, 17.1], [4.02, 1.28, 17.27], [-2.29, 8.51, 17.27], [1.17, 1.36, 17.42], [0.56, 8.42, 17.42], [7.05, 3.83, 17.94], [5.05, 5.95, 17.94], [3.46, 4.89, 18.1], [5.19, 0.0, 18.1], [0.0, 0.0, 18.1], [-1.73, 4.89, 18.1], [-0.14, 5.95, 18.27], [1.87, 3.83, 18.27], [5.75, 8.42, 18.79], [6.35, 1.36, 18.79], [2.9, 8.51, 18.94], [9.21, 1.28, 18.94], [4.35, 3.52, 19.1], [7.75, 6.26, 19.1], [2.59, 1.83, 19.16], [-0.86, 7.95, 19.16], [6.05, 6.72, 19.16], [6.05, 3.06, 19.16], [-2.29, 9.7, 19.63], [4.02, 0.08, 19.63], [-1.26, 4.11, 19.79], [2.99, 5.67, 19.79], [4.32, 9.78, 20.22], [0.86, 4.89, 20.22], [-0.86, 2.45, 20.22], [2.59, 7.34, 20.22], [0.84, 2.62, 20.65], [0.89, 7.16, 20.65], [6.45, 3.52, 20.82], [5.65, 6.26, 20.82], [7.78, 5.5, 21.28], [4.32, 4.28, 21.28], [4.32, 0.61, 21.28], [-2.59, 9.17, 21.28], [-1.59, 7.72, 21.34], [3.32, 2.06, 21.34], [3.6, 8.01, 21.51], [8.51, 1.77, 21.51], [6.02, 0.89, 21.65], [6.08, 8.89, 21.65], [2.2, 4.3, 22.17], [-0.47, 5.48, 22.17], [0.0, 7.34, 22.34], [5.19, 7.34, 22.34], [1.73, 2.45, 22.34], [6.92, 2.45, 22.34], [1.26, 0.59, 22.51], [0.47, 9.19, 22.51], [7.82, 4.0, 23.03], [4.29, 5.78, 23.03], [6.79, 6.67, 23.17], [5.32, 3.13, 23.15], [1.6, 6.96, 23.38], [0.13, 2.83, 23.38], [2.6, 9.14, 23.38], [9.51, 0.62, 23.4], [-0.85, 4.3, 23.43], [2.58, 5.49, 23.42], [7.37, 1.35, 23.82], [4.71, 8.39, 23.88], [2.61, 2.26, 24.0], [-0.88, 7.55, 24.03], [6.06, 4.89, 24.44], [2.55, 0.01, 24.41], [4.29, 2.48, 24.41], [-2.57, 7.33, 24.46], [4.65, 0.8, 24.84], [-2.97, 8.97, 24.94], [2.3, 4.92, 25.06], [-0.53, 4.91, 25.05], [0.92, 3.1, 25.61], [0.89, 6.68, 25.65], [4.31, 7.87, 25.52], [7.78, 1.84, 25.45], [9.46, 1.31, 25.57], [2.62, 8.44, 25.63], [7.53, 6.18, 25.75], [4.65, 3.58, 25.72], [4.66, 6.19, 25.89], [7.47, 3.52, 25.82], [0.2, 8.75, 26.6], [1.68, 0.98, 26.43], [-3.39, 9.78, 26.61], [-1.66, 4.95, 26.62], [3.43, 4.84, 26.68], [5.11, 0.09, 26.42], [6.7, 1.0, 26.58], [5.35, 8.62, 26.74], [2.44, 3.39, 27.28], [-0.57, 6.38, 27.5], [-0.53, 3.65, 27.22], [2.31, 6.17, 27.33], [-2.64, 8.44, 27.87], [4.44, 1.26, 27.81], [6.1, 6.57, 27.61], [6.06, 3.13, 27.51], [2.68, 1.73, 27.71], [-0.93, 8.08, 27.81], [4.69, 4.71, 28.13], [7.52, 4.94, 28.07], [9.93, 0.9, 28.16], [4.34, 9.77, 28.28], [9.39, 2.56, 28.42], [7.64, 2.13, 28.72], [7.43, 1.55, 46.37], [4.2, 3.83, 46.36], [4.14, 0.33, 45.93], [2.76, 5.71, 45.7], [2.99, 2.19, 45.53], [2.82, 9.65, 45.53], [6.32, 3.4, 45.46], [4.9, 8.75, 45.31], [2.33, 7.7, 44.39], [4.77, 5.97, 44.39], [6.45, 0.87, 43.66], [3.87, 2.68, 43.65], [-0.21, 8.85, 43.0], [4.44, 8.1, 42.91], [-2.37, 9.45, 42.6], [1.07, 7.02, 42.6], [4.57, 0.94, 42.25], [9.28, 0.28, 42.33], [2.61, 8.14, 41.4], [5.07, 6.37, 41.39], [6.8, 1.49, 40.74], [4.33, 3.25, 40.73], [4.06, 0.23, 39.92], [2.85, 5.84, 39.84], [2.79, 2.09, 39.55], [2.79, 9.43, 39.56], [6.19, 3.24, 39.27], [4.98, 8.84, 39.2], [2.24, 7.59, 38.38], [4.71, 5.83, 38.38], [6.44, 0.93, 37.71], [3.97, 2.7, 37.72], [-0.21, 8.85, 36.9], [4.46, 8.13, 36.82], [-2.39, 9.43, 36.54], [1.06, 6.98, 36.54], [4.58, 0.95, 36.26], [9.25, 0.23, 36.18], [2.61, 8.14, 35.37], [5.07, 6.37, 35.36], [6.8, 1.49, 34.71], [4.33, 3.25, 34.69], [4.0, 0.21, 33.78], [2.77, 5.86, 33.77], [2.8, 2.04, 33.47], [2.72, 9.49, 33.59], [6.22, 3.37, 33.34], [4.93, 8.84, 33.25], [2.07, 7.69, 32.44], [4.72, 5.85, 32.41], [6.23, 0.89, 31.65], [3.85, 2.78, 31.42], [-0.37, 8.33, 29.51], [4.13, 7.97, 31.1], [-2.8, 9.55, 30.13], [1.44, 6.78, 29.11], [4.37, 0.57, 30.26], [8.84, 0.03, 30.38], [2.64, 8.69, 29.27], [5.68, 6.75, 29.76], [0.51, 6.44, 46.37], [-2.72, 8.72, 46.36], [7.6, 5.23, 45.93], [9.67, 0.82, 45.7], [6.45, 7.09, 45.53], [-0.63, 4.76, 45.53], [-0.6, 8.29, 45.46], [1.45, 3.86, 45.31], [9.24, 2.81, 44.39], [1.32, 1.08, 44.39], [-0.47, 5.76, 43.66], [7.32, 7.57, 43.65], [6.71, 3.96, 43.0], [0.99, 3.21, 42.91], [4.55, 4.56, 42.6], [7.99, 2.13, 42.6], [8.03, 5.83, 42.25], [2.37, 5.17, 42.33], [-0.85, 3.25, 41.4], [1.61, 1.48, 41.39], [-0.12, 6.38, 40.74], [-2.58, 8.14, 40.73], [7.52, 5.12, 39.92], [9.77, 0.95, 39.84], [6.25, 6.98, 39.55], [-0.67, 4.54, 39.56], [-0.72, 8.13, 39.27], [1.52, 3.95, 39.2], [9.15, 2.7, 38.38], [1.25, 0.94, 38.38], [-0.48, 5.82, 37.71], [7.43, 7.59, 37.72], [6.7, 3.95, 36.9], [1.01, 3.24, 36.82], [4.52, 4.54, 36.54], [7.98, 2.09, 36.54], [8.04, 5.84, 36.26], [2.34, 5.13, 36.18], [-0.85, 3.25, 35.37], [1.61, 1.48, 35.36], [-0.12, 6.38, 34.71], [-2.58, 8.14, 34.69], [7.56, 5.21, 33.87], [9.83, 0.88, 33.84], [6.3, 7.04, 33.51], [-0.64, 4.49, 33.51], [-0.66, 7.93, 33.05], [1.52, 3.89, 33.15], [8.77, 2.62, 32.79], [1.29, 0.98, 32.08], [-0.46, 5.82, 31.73], [-2.7, 7.77, 31.66], [6.71, 3.97, 30.99], [1.51, 3.37, 30.75], [4.68, 4.75, 30.39], [7.95, 2.05, 30.92], [8.15, 5.75, 30.31], [2.57, 5.44, 30.35], [-0.66, 3.21, 30.01], [2.17, 1.37, 29.36]], "largest_force_eV_per_A": 0.034}, "notes_on_the_results": {"warnings": ["Y₃Al₅O₁₂'s bare levels, and so the dipole, are those of its partly filled plane, and may be far from a real surface's. So may the line-up, where the crystals hardly bond.", "The joined cell has rearranged, moving an atom of Y in LaYO₃ by 1.5 Å, and another search could end elsewhere.", "Alone, the slab of Y₃Al₅O₁₂ has rearranged, moving an atom of O by 2.8 Å. Its bare levels are that slab's, and the work is measured against it.", "The method joins the film to the table's slab again only where under 0.5 J/m² of work is left, so this joined cell is the search's own, and may not be the lowest. A lower one would have a higher work, and could have another line-up and dipole.", "The comparison with measurements had each search's own bare slabs and joined cell, so it doesn't test a work that is found this way.", "The comparison with measurements had no search of the whole zone, and took every spin–orbit shift from r²SCAN, so it doesn't test how the edges of LaYO₃ are found here."]}, "run_times": ["structure search with the learned potential PET-MAD and D3 (320 atoms): 1,569 s on 16 vCPUs (AMD EPYC).", "r²SCAN+rVV10 potentials and edges of a bulk crystal in our DFT code, 2 runs (20 to 80 atoms): 8 to 13 s each on 16 vCPUs (AMD EPYC).", "HSE06 band edges of a bulk crystal in our DFT code, 2 runs (20 to 80 atoms): 28 to 29 s each on 60 vCPUs (AMD EPYC).", "r²SCAN+rVV10 relaxation of a slab in our DFT code, 3 runs (120 to 320 atoms): 90 to 617 s each on 16 vCPUs (AMD EPYC).", "r²SCAN+rVV10 single point of a slab in our DFT code, 3 runs (120 to 320 atoms): 47 to 329 s each on 16 vCPUs (AMD EPYC).", "r²SCAN+rVV10 single point of the table's slab in our DFT code (200 atoms): 101 s on 16 vCPUs (AMD EPYC).", "HSE06 band edges of Y₃Al₅O₁₂, at listed points and over the zone, in our DFT code (80 atoms): 61 s on 16 vCPUs (AMD EPYC).", "HSE06 band edges of LaYO₃, at listed points and over the zone, in our DFT code (20 atoms): 23 s on 16 vCPUs (AMD EPYC)."]}